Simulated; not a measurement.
{"series": "The size of Si on a site of B in crystals with a gap, at the charge +1", "what_changes": "the host", "about": "These values are gathered from the members' own records, and the series may have further members that aren't given here. A pair of members is compared in the methods that have both. The methods disagree on it if two put it in opposite orders, each by more than any stated margin, and it's otherwise too close to tell if one is within that margin. Signs are counted likewise. A percentage is null where the mean size is within the margin. Agreement between methods doesn't show that they're right.", "quantities": [{"quantity": "the relaxation volume with the Fermi level tied to the conduction band's edge, in Å³", "methods_and_checks": ["Plane-wave PAW DFT, from supercells' stresses, with each method on its own lattice. Against measurements, and as a share of their mean size, HSE06 missed the volumes of 12 dopants in Si, Ge, GaAs and diamond by 20% on average, the pressure shifts of 16 levels in Si, Ge, GaAs and InP by 19%, and the traceless dipoles of 6 defects in Si and diamond by 26%, with every clear sign right. Most of those levels' shifts are largely the band's own. No other host was checked, and so no oxide or nitride."], "members": [{"member": "zinc-blende BAs", "HSE06": 12.9, "DD-r²SCAN": 13.0, "r²SCAN": 13.1}, {"member": "zinc-blende BN", "HSE06": 7.3, "DD-r²SCAN": 7.3, "r²SCAN": 7.4}], "agreement": {"margin": 0.7, "all methods": {"on_each_member's_sign": {"agree": 2, "disagree": 0}, "on_each_pair's_order": {"agree": 1, "disagree": 0}}, "DD-r²SCAN against HSE06": {"on_each_member's_sign": {"agree": 2, "disagree": 0}, "on_each_pair's_order": {"agree": 1, "disagree": 0}, "mean_difference": 0.05, "mean_absolute_difference_as_percent_of_the_mean_size": 0.5, "mean_absolute_difference_in_changes_between_members_as_percent_of_their_mean_size": 1.8}, "r²SCAN against HSE06": {"on_each_member's_sign": {"agree": 2, "disagree": 0}, "on_each_pair's_order": {"agree": 1, "disagree": 0}, "mean_difference": 0.15, "mean_absolute_difference_as_percent_of_the_mean_size": 1.5, "mean_absolute_difference_in_changes_between_members_as_percent_of_their_mean_size": 1.8}}}]}